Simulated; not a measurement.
{"material": "I4/mmm TiH₂(101) on R-3m Bi₂Te₂S(0001)", "family": "metals on semiconductors and insulators", "design": {"substrate": "Bi2Te2S", "film": "TiH2", "fit": 1}, "method": "One abrupt interface between two stoichiometric slabs in vacuum, at 0 K, with the film strained to the substrate. Indices are on the axes of each space group's standard setting. Each crystal was relaxed beforehand in r²SCAN+rVV10 in VASP. The learned potential PET-MAD ranked its faces and endings, and with D3 chose the arrangement, and but for magnetic metals and some other magnets set the film's thinning and inner displacements and each slab's far face, which DFT holds as they are. r²SCAN+rVV10 in our DFT code (PAW, 480 eV, dipole correction) relaxed up to 6 Å on each side of the interface, and the same atoms of each slab alone, for up to three pairs of endings. The values are those of the pair with the highest work of separation less the cost of its two cuts, which is the potential's less what the bare slabs gain in DFT. Band edges are those of the unstrained bulk crystals in HSE06, plus any spin–orbit shift, lined up by the atoms' potentials in each slab's middle, and followed to the interface along any field there. The spin–orbit shifts of Bi₂Te₂S are HSE06's own, on that build. They're how far the whole zone's edges move, against the mean potential, when the coupling is turned on.", "check_against_measurements": {"summary": "The barriers were compared with published measurements on 249 pairs, whatever face was measured and with a pair's two barriers related by its measured gap, and were 0.45 eV off for electrons and 0.53 for holes (root mean square), with the largest misses on wide gaps. Their differences between two substrates under one metal beat predicting none, though for electrons only narrowly without the gaps of over 5 eV, but those between two metals on one substrate didn't: they were 0.44 eV off against 0.38, though 70% of those measured at 0.2 eV or more had the right sign. The works were compared with those of 62 pairs, mostly from liquid drops on ceramics or glass and then raised by 28% (the median by which the solid metals' calculated surface energies exceed their liquids' measured surface tensions), and were 0.76 J/m² too high on average, most of all on nitrides, SiC and diamond, and their differences were worse than predicting none (1.04 against 0.54 J/m²). The dipole is unchecked. Where two metals' barriers were calculated to differ by 0.65 eV or more, the measured difference was typically a third of that, so a ranking of metals is the calculation's, and may not hold in real contacts. The 25 electron barriers that were calculated at 0.6 eV or less, with 1.5 eV or more for holes, were 0.5 eV too low on average. About a fifth of the library was added after this comparison: most of its magnets, ordered alloys and semimetals, every crystal of over 24 atoms, and those with Pr, Nd or a noble gas. Eleven electron barriers with those metals, seven of them Cr's, were then 0.77 eV off, or 0.43 without Cr on BN, which was 2.2 eV too low. Three more were stopped unfinished.", "properties": {"electron barrier": {"bar": "missed, with an error in a change of substrate of 0.63 eV, against a bar of 0.40 and 1.31 for predicting no change", "least_change_taken_as_resolved": "0.65 eV"}, "hole barrier": {"bar": "missed, with an error in a change of substrate of 0.80 eV, against a bar of 0.40 and 1.71 for predicting no change", "least_change_taken_as_resolved": "0.8 eV"}}, "failed": {"a barrier's change between two metals on one substrate": "an error of 0.44 eV, against a bar of 0.40 and 0.38 for predicting no change", "work of separation": "an error in a change of 1.04 J/m², against a bar of 0.45 and 0.54 for predicting no change"}}, "known_limit": "Against measurements of liquid metals on crystals with a gap, this method's works of separation did worse than predicting no change. They are those of ideal, clean faces, and can be many times the measured ones, above all on diamond, SiC and nitrides. Our DFT code often warns that a k-mesh, which is shifted off Γ, lacks the crystal's symmetry. For 107 bulk crystals with that warning, the HSE06 gaps were within 0.1 eV of VASP's. Its effect on the slabs is untested.", "warnings": ["Nothing tests how far the two crystals would react in time, or whether this interface could be grown. Other faces, endings or oxygen contents can give very different values."], "caution": "Some of these results are doubtful; see the notes after them.", "substrate": {"formula": "Bi2Te2S", "space_group": "R-3m", "lattice_lengths_A": [4.259, 4.259, 30.581], "face": "(0001)", "cells_in_the_ending": 1, "outer_planes_before_relaxing": "Te, Bi at 1.8 Å", "on_the_relaxed_bare_face": "each element's outermost atom lies at a depth of 0.0 Å for Te, 1.8 Å for Bi and 3.5 Å for S", "hse06_gap_eV": 0.14, "r2scan_rvv10_gap_without_spin_orbit_coupling_eV": 0.61, "spin_orbit_coupling_included": true, "bare_ionisation_energy_eV": 5.33, "bare_electron_affinity_eV": 5.2}, "film": {"formula": "TiH2", "space_group": "I4/mmm", "lattice_lengths_A": [3.194, 3.194, 4.168], "face": "(101)", "cells_in_the_ending": 1, "outer_planes_before_relaxing": "H, Ti at 0.6 Å, H at 1.3 Å, H at 2.5 Å", "on_the_relaxed_bare_face": "each element's outermost atom lies at a depth of 0.0 Å for H and 0.8 Å for Ti", "note": "The lattice lengths are the unstrained crystal's, and the bare levels the strained film's.", "bare_work_function_eV": 4.09}, "fit": "13 cells of TiH₂(101) on 7 of Bi₂Te₂S(0001), with [17-1] along [41-50], in 110.0 Å² and 261 atoms; the film is strained by +3.1% and −2.1% in the plane and −0.5% along its normal", "values": {"electron_barrier_eV": null, "hole_barrier_eV": null, "work_of_separation_J_per_m2": 0.5, "shortest_distance_across_A": 2.62, "interface_dipole_eV": null}, "standard_errors": {"electron_barrier_eV": null, "hole_barrier_eV": null, "interface_dipole_eV": null}, "definitions": {"electron_barrier_eV": "The substrate's conduction edge less the Fermi level.", "hole_barrier_eV": "The Fermi level less the substrate's valence edge.", "work_of_separation_J_per_m2": "The energy to part the interface into two relaxed slabs, with the film still strained.", "shortest_distance_across_A": "The shortest distance between an atom of the substrate and one of the film.", "interface_dipole_eV": "How far joining raises the film's levels against the substrate's, from where a common vacuum level puts them.", "standard_errors": "Rough allowances for tied endings, a field in a slab, charge in r²SCAN's bands or a semimetal's gap on the k-mesh. They aren't statistical, and leave out the method's own error."}, "search": ["the learned potential PET-MAD, with D3's dispersion, relaxed 32 placings, and has a work of separation of 0.59 J/m² for this one", "Bi₂Te₂S ends, before relaxing and in one cell of its face, in Te, Bi at 1.8 Å", "TiH₂ ends, before relaxing and in one cell of its face, in H, Ti at 0.6 Å, H at 1.3 Å, H at 2.5 Å"], "other_endings": [], "bonding": "shortest distance across 2.62 Å (H–Te, the film's atom first); contacts within 1.17 times their covalent radii and 0.7 Å of both atoms' shortest: Ti–Te 6.4 per nm² at 2.95–3.06 Å", "structure": {"cell_A": [[-2.13, 11.066, 0.0], [-8.518, -7.377, 0.0], [0.0, 0.0, 51.84]], "symbols": "Te Bi S Bi Te Te Bi S Bi Te Te Bi S Bi Te Te Bi S Bi Te Te Bi S Bi Te Te Bi S Bi Te Te Bi S Bi Te Te Bi S Bi Te Te Bi S Bi Te Te Bi S Bi Te Te Bi S Bi Te Te Bi S Bi Te Te Bi S Bi Te Te Bi S Bi Te Te Bi S Bi Te Te Bi S Bi Te Te Bi S Bi Te Te Bi S Bi Te Te Bi S Bi Te Te Bi S Bi Te Te Bi S Bi Te H Ti H H Ti H H Ti H H Ti H H Ti H H Ti H H Ti H H Ti H H Ti H H Ti H H Ti H H Ti H H Ti H H Ti H H Ti H H Ti H H Ti H H Ti H H Ti H H Ti H H Ti H H Ti H H Ti H H Ti H H Ti H H Ti H H Ti H H Ti H H Ti H H Ti H H Ti H H Ti H H Ti H H Ti H H Ti H H Ti H H Ti H H Ti H H Ti H H Ti H H Ti H H Ti H H Ti H H Ti H H Ti H H Ti H H Ti H H Ti H H Ti H H Ti H H Ti H H Ti H", "substrate_atoms": 105, "positions_from_the_learned_potential_A": [[-4.25, 0.0, 6.62], [-4.25, -2.45, 8.39], [-6.38, -1.23, 10.14], [-4.26, -0.0, 11.86], [-4.26, -2.46, 13.64], [-6.39, -1.23, 16.82], [-6.39, -3.69, 18.6], [-4.26, -2.46, 20.33], [-6.39, -1.23, 22.06], [-6.39, -3.69, 23.83], [-4.26, -2.46, 27.01], [-6.39, -1.23, 28.79], [-6.33, -3.78, 30.62], [-4.22, -2.47, 32.23], [-6.52, -1.3, 34.01], [-6.38, 3.69, 6.62], [-6.38, 1.24, 8.39], [-8.51, 2.46, 10.14], [-6.39, 3.69, 11.86], [-6.39, 1.23, 13.64], [-8.52, 2.46, 16.82], [-8.52, 0.0, 18.6], [-6.39, 1.23, 20.33], [-8.52, 2.46, 22.06], [-8.52, 0.0, 23.83], [-6.39, 1.23, 27.01], [-8.52, 2.46, 28.79], [-8.42, 0.04, 30.53], [-6.44, 1.2, 32.23], [-8.59, 2.35, 34.01], [-2.12, 3.69, 6.62], [-2.12, 1.24, 8.39], [-4.25, 2.46, 10.14], [-2.13, 3.69, 11.86], [-2.13, 1.23, 13.64], [-4.26, 2.46, 16.82], [-4.26, 0.0, 18.6], [-2.13, 1.23, 20.33], [-4.26, 2.46, 22.06], [-4.26, 0.0, 23.83], [-2.13, 1.23, 27.01], [-4.26, 2.46, 28.79], [-4.27, -0.0, 30.53], [-2.15, 1.27, 32.23], [-4.27, 2.6, 34.01], [-4.25, 7.38, 6.62], [-4.25, 4.92, 8.39], [-6.38, 6.15, 10.14], [-4.26, 7.38, 11.86], [-4.26, 4.92, 13.64], [-6.39, 6.15, 16.82], [-6.39, 3.69, 18.6], [-4.26, 4.92, 20.33], [-6.39, 6.15, 22.06], [-6.39, 3.69, 23.83], [-4.26, 4.92, 27.01], [-6.39, 6.15, 28.79], [-6.51, 3.67, 30.62], [-4.29, 4.9, 32.13], [-6.27, 6.15, 34.01], [-6.38, -3.69, 6.62], [-8.51, 4.92, 8.39], [-8.51, -4.92, 10.14], [-6.39, -3.69, 11.86], [-8.52, 4.92, 13.64], [-8.52, -4.92, 16.82], [-10.65, 3.69, 18.6], [-8.52, 4.92, 20.33], [-8.52, -4.92, 22.06], [-10.65, 3.69, 23.83], [-8.52, 4.92, 27.01], [-8.52, -4.92, 28.79], [-8.49, -7.28, 30.62], [-8.53, 4.91, 32.25], [-8.59, -4.82, 34.01], [-8.51, 0.0, 6.62], [-8.51, -2.45, 8.39], [-2.12, 6.15, 10.14], [-8.52, -0.0, 11.86], [-8.52, -2.46, 13.64], [-2.13, 6.15, 16.82], [-2.13, 3.69, 18.6], [-8.52, -2.46, 20.33], [-2.13, 6.15, 22.06], [-2.13, 3.69, 23.83], [-8.52, -2.46, 27.01], [-2.13, 6.15, 28.79], [-2.15, 3.56, 30.53], [-8.51, -2.47, 32.13], [-2.14, 6.14, 33.84], [-10.64, 3.69, 6.62], [-2.12, 8.61, 8.39], [-2.12, -1.23, 10.14], [-0.0, -0.0, 11.86], [-2.13, 8.61, 13.64], [-2.13, -1.23, 16.82], [-4.26, 7.38, 18.6], [-2.13, 8.61, 20.33], [-2.13, -1.23, 22.06], [-4.26, 7.38, 23.83], [-2.13, 8.61, 27.01], [-2.13, -1.23, 28.79], [-4.37, 7.45, 30.53], [-2.14, 8.62, 32.13], [-2.01, -1.31, 34.02], [-2.56, 2.49, 45.22], [-0.92, 3.24, 44.44], [-4.19, 1.73, 43.86], [-0.88, 3.26, 42.6], [-4.15, 1.75, 41.95], [-2.5, 2.51, 41.35], [-4.1, 1.79, 40.08], [-2.47, 2.56, 39.47], [-0.84, 3.29, 38.78], [-2.45, 2.56, 37.56], [-3.93, 3.56, 36.89], [-4.1, 1.72, 36.52], [-7.96, -5.17, 45.22], [-6.33, -4.42, 44.44], [-1.08, 1.45, 43.86], [-6.29, -4.4, 42.6], [-1.04, 1.47, 41.95], [-7.91, -5.15, 41.35], [-1.02, 1.47, 40.07], [-7.91, -5.13, 39.48], [-6.26, -4.37, 38.86], [-7.89, -5.12, 37.56], [-0.81, 3.29, 36.87], [-1.04, 1.44, 36.37], [-6.98, 5.61, 45.22], [-5.35, 6.37, 44.44], [-8.62, 4.85, 43.86], [-5.3, 6.38, 42.6], [-8.57, 4.87, 41.95], [-6.93, 5.63, 41.35], [-8.55, 4.89, 40.07], [-6.9, 5.67, 39.48], [-5.27, 6.4, 38.77], [-6.9, 5.68, 37.56], [-6.25, -4.35, 37.0], [-8.54, 4.92, 36.3], [-3.87, 5.33, 45.22], [-2.23, 6.08, 44.44], [-5.5, 4.57, 43.86], [-2.19, 6.1, 42.6], [-5.46, 4.59, 41.95], [-3.81, 5.34, 41.35], [-5.41, 4.64, 40.07], [-3.78, 5.38, 39.4], [-2.16, 6.13, 38.72], [-3.78, 5.38, 37.47], [-5.29, 6.41, 36.87], [-5.42, 4.59, 36.3], [-1.25, -0.35, 45.22], [-8.13, -6.97, 44.44], [-2.88, -1.11, 43.86], [-8.09, -6.96, 42.6], [-2.84, -1.09, 41.95], [-1.19, -0.33, 41.35], [-2.81, -1.09, 40.08], [-1.16, -0.35, 39.49], [-8.05, -6.94, 38.85], [-1.16, -0.33, 37.59], [-2.63, 0.74, 37.1], [-2.87, -1.02, 36.52], [-8.78, 3.06, 45.22], [-7.15, 3.81, 44.44], [-1.9, 9.68, 43.86], [-7.1, 3.83, 42.6], [-10.37, 2.32, 41.95], [-8.73, 3.08, 41.35], [-10.33, 2.3, 40.06], [-8.7, 3.08, 39.48], [-7.06, 3.86, 38.86], [-8.69, 3.11, 37.56], [-8.05, -6.92, 37.0], [-10.38, 2.38, 36.3], [-5.67, 2.77, 45.22], [-4.04, 3.53, 44.44], [-7.31, 2.02, 43.86], [-3.99, 3.54, 42.6], [-7.26, 2.03, 41.95], [-5.62, 2.79, 41.35], [-7.22, 2.06, 40.07], [-5.57, 2.84, 39.49], [-3.94, 3.58, 38.79], [-5.56, 2.86, 37.59], [-7.05, 3.88, 37.0], [-7.14, 2.08, 36.38], [-2.07, 7.88, 45.22], [-8.95, 1.26, 44.44], [-3.7, 7.12, 43.86], [-8.91, 1.27, 42.6], [-3.66, 7.14, 41.95], [-2.01, 7.9, 41.35], [-3.61, 7.15, 40.06], [-1.99, 7.9, 39.4], [-8.88, 1.31, 38.78], [-1.99, 7.93, 37.47], [-3.49, 8.97, 36.89], [-3.67, 7.19, 36.19], [-7.47, 0.22, 45.22], [-5.84, 0.97, 44.44], [-9.11, -0.54, 43.86], [-5.79, 0.99, 42.6], [-9.06, -0.52, 41.95], [-7.42, 0.24, 41.35], [-9.06, -0.51, 40.06], [-7.44, 0.26, 39.47], [-5.76, 1.03, 38.93], [-7.42, 0.3, 37.56], [-8.86, 1.35, 36.87], [-8.99, -0.44, 36.19], [-4.36, -0.07, 45.22], [-2.72, 0.69, 44.44], [-6.0, -0.82, 43.86], [-2.68, 0.7, 42.6], [-5.95, -0.8, 41.95], [-4.31, -0.05, 41.35], [-5.95, -0.77, 40.08], [-4.29, -0.02, 39.53], [-2.63, 0.73, 38.93], [-4.28, -0.01, 37.68], [-5.75, 1.05, 37.1], [-5.86, -0.72, 36.53], [-9.27, -2.34, 45.22], [-7.64, -1.58, 44.44], [-2.39, 4.28, 43.86], [-7.6, -1.57, 42.6], [-2.35, 4.3, 41.95], [-9.22, -2.32, 41.35], [-2.32, 4.35, 40.06], [-9.22, -2.28, 39.4], [-7.58, -1.52, 38.79], [-9.19, -2.27, 37.47], [-2.15, 6.14, 36.79], [-2.29, 4.3, 36.19], [-6.16, -2.62, 45.22], [-4.53, -1.86, 44.44], [-7.8, -3.38, 43.86], [-4.48, -1.85, 42.6], [-7.75, -3.36, 41.95], [-6.11, -2.6, 41.35], [-7.77, -3.33, 40.06], [-6.13, -2.57, 39.49], [-4.45, -1.83, 38.93], [-6.12, -2.55, 37.59], [-7.54, -1.48, 36.89], [-7.68, -3.29, 36.3], [-5.18, 8.16, 45.22], [-3.54, 8.92, 44.44], [-4.69, -3.66, 43.86], [-3.5, 8.93, 42.6], [-4.64, -3.64, 41.95], [-5.12, 8.18, 41.35], [-4.62, -3.61, 40.07], [-5.08, 8.17, 39.47], [-3.47, 8.94, 38.79], [-5.1, 8.19, 37.56], [-4.46, -1.8, 37.1], [-4.64, -3.53, 36.38]], "relaxed_positions_A": [[-4.25, 0.0, 6.62], [-4.25, -2.45, 8.39], [-6.38, -1.23, 10.14], [-4.26, 0.0, 11.86], [-4.26, -2.46, 13.64], [-6.39, -1.23, 16.82], [-6.39, -3.69, 18.6], [-4.26, -2.46, 20.33], [-6.39, -1.23, 22.06], [-6.39, -3.69, 23.83], [-4.26, -2.46, 27.01], [-6.39, -1.23, 28.79], [-6.33, -3.8, 30.6], [-4.2, -2.48, 32.25], [-6.49, -1.29, 34.03], [-6.38, 3.69, 6.62], [-6.38, 1.24, 8.39], [-8.51, 2.46, 10.14], [-6.39, 3.69, 11.86], [-6.39, 1.23, 13.64], [-8.52, 2.46, 16.82], [-8.52, 0.0, 18.6], [-6.39, 1.23, 20.33], [-8.52, 2.46, 22.06], [-8.52, 0.0, 23.83], [-6.39, 1.23, 27.01], [-8.52, 2.46, 28.79], [-8.41, 0.04, 30.49], [-6.44, 1.2, 32.25], [-8.58, 2.35, 34.04], [-2.12, 3.69, 6.62], [-2.12, 1.24, 8.39], [-4.25, 2.46, 10.14], [-2.13, 3.69, 11.86], [-2.13, 1.23, 13.64], [-4.26, 2.46, 16.82], [-4.26, 0.0, 18.6], [-2.13, 1.23, 20.33], [-4.26, 2.46, 22.06], [-4.26, 0.0, 23.83], [-2.13, 1.23, 27.01], [-4.26, 2.46, 28.79], [-4.26, 0.0, 30.5], [-2.14, 1.3, 32.25], [-4.27, 2.6, 34.03], [-4.25, 7.38, 6.62], [-4.25, 4.92, 8.39], [-6.38, 6.15, 10.14], [-4.26, 7.38, 11.86], [-4.26, 4.92, 13.64], [-6.39, 6.15, 16.82], [-6.39, 3.69, 18.6], [-4.26, 4.92, 20.33], [-6.39, 6.15, 22.06], [-6.39, 3.69, 23.83], [-4.26, 4.92, 27.01], [-6.39, 6.15, 28.79], [-6.52, 3.71, 30.6], [-4.28, 4.91, 32.13], [-6.26, 6.16, 34.04], [-6.38, -3.69, 6.62], [-8.51, 4.92, 8.39], [-8.51, -4.92, 10.14], [-6.39, -3.69, 11.86], [-8.52, 4.92, 13.64], [-8.52, -4.92, 16.82], [-10.65, 3.69, 18.6], [-8.52, 4.92, 20.33], [-8.52, -4.92, 22.06], [-10.65, 3.69, 23.83], [-8.52, 4.92, 27.01], [-8.52, -4.92, 28.79], [-8.44, -7.26, 30.6], [-8.52, 4.92, 32.23], [-8.59, -4.8, 34.04], [-8.51, 0.0, 6.62], [-8.51, -2.45, 8.39], [-2.12, 6.15, 10.14], [-8.52, 0.0, 11.86], [-8.52, -2.46, 13.64], [-2.13, 6.15, 16.82], [-2.13, 3.69, 18.6], [-8.52, -2.46, 20.33], [-2.13, 6.15, 22.06], [-2.13, 3.69, 23.83], [-8.52, -2.46, 27.01], [-2.13, 6.15, 28.79], [-2.15, 3.57, 30.49], [-8.5, -2.46, 32.13], [-2.13, 6.16, 33.85], [-10.64, 3.69, 6.62], [-2.12, 8.61, 8.39], [-2.12, -1.23, 10.14], [0.0, 0.0, 11.86], [-2.13, 8.61, 13.64], [-2.13, -1.23, 16.82], [-4.26, 7.38, 18.6], [-2.13, 8.61, 20.33], [-2.13, -1.23, 22.06], [-4.26, 7.38, 23.83], [-2.13, 8.61, 27.01], [-2.13, -1.23, 28.79], [-4.35, 7.45, 30.5], [-2.13, 8.63, 32.13], [-2.01, -1.27, 34.03], [-2.66, 2.43, 45.3], [-1.03, 3.18, 44.52], [-4.3, 1.67, 43.94], [-0.98, 3.2, 42.68], [-4.25, 1.69, 42.03], [-2.61, 2.45, 41.43], [-4.14, 1.77, 40.15], [-2.49, 2.54, 39.53], [-0.86, 3.29, 38.83], [-2.42, 2.57, 37.59], [-3.9, 3.57, 36.91], [-4.06, 1.7, 36.49], [-8.07, -5.23, 45.3], [-6.43, -4.48, 44.52], [-1.18, 1.39, 43.94], [-6.39, -4.46, 42.68], [-1.14, 1.41, 42.03], [-8.01, -5.21, 41.43], [-1.05, 1.46, 40.14], [-7.93, -5.14, 39.53], [-6.28, -4.37, 38.9], [-7.87, -5.11, 37.59], [-0.78, 3.3, 36.88], [-1.0, 1.44, 36.37], [-7.08, 5.55, 45.3], [-5.45, 6.31, 44.52], [-8.72, 4.79, 43.94], [-5.41, 6.32, 42.68], [-8.67, 4.81, 42.03], [-7.03, 5.57, 41.43], [-8.58, 4.87, 40.14], [-6.92, 5.66, 39.53], [-5.28, 6.39, 38.83], [-6.88, 5.7, 37.6], [-6.23, -4.33, 37.04], [-8.51, 4.93, 36.3], [-3.97, 5.27, 45.3], [-2.34, 6.02, 44.52], [-5.61, 4.51, 43.94], [-2.29, 6.04, 42.68], [-5.56, 4.53, 42.03], [-3.92, 5.29, 41.43], [-5.45, 4.62, 40.13], [-3.8, 5.37, 39.47], [-2.18, 6.12, 38.76], [-3.77, 5.39, 37.49], [-5.27, 6.43, 36.88], [-5.4, 4.59, 36.29], [-1.35, -0.41, 45.3], [-8.23, -7.03, 44.52], [-2.99, -1.17, 43.94], [-8.19, -7.02, 42.68], [-2.94, -1.15, 42.03], [-1.3, -0.39, 41.43], [-2.84, -1.11, 40.15], [-1.18, -0.36, 39.55], [-8.06, -6.95, 38.9], [-1.12, -0.33, 37.63], [-2.58, 0.74, 37.15], [-2.87, -1.0, 36.49], [-8.89, 3.0, 45.3], [-7.25, 3.75, 44.52], [-2.0, 9.62, 43.94], [-7.21, 3.77, 42.68], [-10.48, 2.26, 42.03], [-8.83, 3.02, 41.43], [-10.37, 2.28, 40.13], [-8.73, 3.07, 39.53], [-7.08, 3.86, 38.91], [-8.67, 3.12, 37.6], [-8.0, -6.91, 37.04], [-10.36, 2.4, 36.29], [-5.77, 2.71, 45.3], [-4.14, 3.47, 44.52], [-7.41, 1.96, 43.94], [-4.1, 3.48, 42.68], [-7.36, 1.97, 42.03], [-5.72, 2.73, 41.43], [-7.26, 2.04, 40.14], [-5.59, 2.84, 39.55], [-3.95, 3.58, 38.84], [-5.54, 2.88, 37.64], [-7.02, 3.91, 37.05], [-7.11, 2.1, 36.38], [-2.17, 7.82, 45.3], [-9.05, 1.2, 44.52], [-3.81, 7.06, 43.94], [-9.01, 1.21, 42.68], [-3.76, 7.08, 42.03], [-2.11, 7.84, 41.43], [-3.65, 7.13, 40.12], [-2.01, 7.88, 39.46], [-8.9, 1.3, 38.82], [-1.97, 7.94, 37.49], [-3.48, 8.98, 36.9], [-3.65, 7.21, 36.17], [-7.58, 0.16, 45.3], [-5.94, 0.91, 44.52], [-9.21, -0.6, 43.94], [-5.9, 0.93, 42.68], [-9.17, -0.58, 42.03], [-7.52, 0.18, 41.43], [-9.09, -0.53, 40.12], [-7.46, 0.25, 39.52], [-5.78, 1.02, 38.98], [-7.4, 0.31, 37.59], [-8.83, 1.37, 36.88], [-8.97, -0.43, 36.17], [-4.46, -0.13, 45.3], [-2.83, 0.63, 44.52], [-6.1, -0.88, 43.94], [-2.78, 0.64, 42.68], [-6.05, -0.86, 42.03], [-4.41, -0.11, 41.43], [-5.99, -0.79, 40.15], [-4.31, -0.03, 39.6], [-2.65, 0.72, 38.98], [-4.25, 0.01, 37.72], [-5.71, 1.08, 37.15], [-5.81, -0.67, 36.48], [-9.38, -2.4, 45.3], [-7.74, -1.64, 44.52], [-2.5, 4.23, 43.94], [-7.7, -1.62, 42.68], [-2.45, 4.24, 42.03], [-9.32, -2.38, 41.43], [-2.36, 4.33, 40.12], [-9.25, -2.3, 39.46], [-7.6, -1.53, 38.84], [-9.18, -2.26, 37.49], [-2.13, 6.15, 36.79], [-2.27, 4.3, 36.17], [-6.26, -2.68, 45.3], [-4.63, -1.92, 44.52], [-7.9, -3.44, 43.94], [-4.59, -1.91, 42.68], [-7.86, -3.42, 42.03], [-6.21, -2.66, 41.43], [-7.8, -3.35, 40.13], [-6.15, -2.58, 39.54], [-4.48, -1.84, 38.98], [-6.1, -2.53, 37.63], [-7.51, -1.45, 36.91], [-7.65, -3.27, 36.29], [-5.28, 8.1, 45.3], [-3.65, 8.86, 44.52], [-4.79, -3.72, 43.94], [-3.6, 8.87, 42.68], [-4.74, -3.7, 42.03], [-5.23, 8.12, 41.43], [-4.66, -3.63, 40.14], [-5.11, 8.16, 39.52], [-3.48, 8.93, 38.84], [-5.08, 8.2, 37.59], [-4.44, -1.78, 37.14], [-4.63, -3.5, 36.37]], "largest_force_eV_per_A": 0.055}, "notes_on_the_results": {"warnings": ["Spin–orbit coupling may close or invert Bi₂Te₂S's gap, so its edges may be out by a few tenths of an eV.", "The Fermi level has reached r²SCAN's own conduction band, whose carriers hold it back, so the barriers are less sure. The edges are read just behind the relaxed atoms.", "The comparison with measurements had no search of the whole zone, and took every spin–orbit shift from r²SCAN, so it doesn't test how the edges of Bi₂Te₂S are found here."], "why_null": "Values of electron_barrier_eV, hole_barrier_eV and interface_dipole_eV that aren't known to be sound are left out."}, "run_times": ["structure search with the learned potential PET-MAD and D3 (261 atoms): 435 s on 16 vCPUs (AMD EPYC).", "r²SCAN+rVV10 potentials and edges of a bulk crystal in our DFT code (5 atoms): 14 s on 16 vCPUs (AMD EPYC).", "HSE06 band edges of a bulk crystal in our DFT code (5 atoms): 16 s on 16 vCPUs (AMD EPYC).", "r²SCAN+rVV10 relaxation of a slab in our DFT code, 3 runs (105 to 261 atoms): 86 to 467 s each on 16 vCPUs (AMD EPYC, Intel Xeon).", "r²SCAN+rVV10 single point of a slab in our DFT code (261 atoms): 689 s on 60 vCPUs (Intel Xeon).", "r²SCAN+rVV10 single point of a slab in our DFT code, 2 runs (105 to 156 atoms): 80 to 240 s each on 16 vCPUs (AMD EPYC).", "HSE06 band edges of Bi₂Te₂S, at listed points and over the zone, in our DFT code (5 atoms): 21 s on 16 vCPUs (Intel Xeon).", "HSE06 band edges of Bi₂Te₂S over the zone, without and with spin–orbit coupling, each started from r²SCAN, in our DFT code (5 atoms): 418 s on 16 vCPUs (Intel Xeon)."]}